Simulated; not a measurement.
{"material": "Fm-3m InTe(110) on F-43m DyNiSb(110)", "family": "metals on semiconductors and insulators", "design": {"substrate": "DyNiSb", "film": "InTe", "fit": 1}, "method": "One abrupt interface between two stoichiometric slabs in vacuum, at 0 K, with the film strained to the substrate. Indices are on the axes of each space group's standard setting. Each crystal was relaxed beforehand in r²SCAN+rVV10 in VASP. The learned potential PET-MAD ranked its faces and endings, and with D3 chose the arrangement, and but for magnetic metals and some other magnets set the film's thinning and inner displacements and each slab's far face, which DFT holds as they are. r²SCAN+rVV10 in our DFT code (PAW, 480 eV, dipole correction) relaxed up to 6 Å on each side of the interface, and the same atoms of each slab alone, for up to three pairs of endings. The values are those of the pair with the highest work of separation less the cost of its two cuts, which is the potential's less what the bare slabs gain in DFT. Band edges are those of the unstrained bulk crystals in HSE06, plus any spin–orbit shift from r²SCAN in VASP, lined up by the atoms' potentials in each slab's middle, and followed to the interface along any field there.", "check_against_measurements": {"summary": "The barriers were compared with published measurements on 249 pairs, whatever face was measured and with a pair's two barriers related by its measured gap, and were 0.45 eV off for electrons and 0.53 for holes (root mean square), with the largest misses on wide gaps. Their differences between two substrates under one metal beat predicting none, though for electrons only narrowly without the gaps of over 5 eV, but those between two metals on one substrate didn't: they were 0.44 eV off against 0.38, though 70% of those measured at 0.2 eV or more had the right sign. The works were compared with those of 62 pairs, mostly from liquid drops on ceramics or glass and then raised by 28% (the median by which the solid metals' calculated surface energies exceed their liquids' measured surface tensions), and were 0.76 J/m² too high on average, most of all on nitrides, SiC and diamond, and their differences were worse than predicting none (1.04 against 0.54 J/m²). The dipole is unchecked. Where two metals' barriers were calculated to differ by 0.65 eV or more, the measured difference was typically a third of that, so a ranking of metals is the calculation's, and may not hold in real contacts. The 25 electron barriers that were calculated at 0.6 eV or less, with 1.5 eV or more for holes, were 0.5 eV too low on average. About a fifth of the library was added after this comparison: most of its magnets, ordered alloys and semimetals, every crystal of over 24 atoms, and those with Pr, Nd or a noble gas. Eleven electron barriers with those metals, seven of them Cr's, were then 0.77 eV off, or 0.43 without Cr on BN, which was 2.2 eV too low. Three more were stopped unfinished.", "properties": {"electron barrier": {"bar": "missed, with an error in a change of substrate of 0.63 eV, against a bar of 0.40 and 1.31 for predicting no change", "least_change_taken_as_resolved": "0.65 eV"}, "hole barrier": {"bar": "missed, with an error in a change of substrate of 0.80 eV, against a bar of 0.40 and 1.71 for predicting no change", "least_change_taken_as_resolved": "0.8 eV"}}, "failed": {"a barrier's change between two metals on one substrate": "an error of 0.44 eV, against a bar of 0.40 and 0.38 for predicting no change", "work of separation": "an error in a change of 1.04 J/m², against a bar of 0.45 and 0.54 for predicting no change"}}, "known_limit": "Against measurements of liquid metals on crystals with a gap, this method's works of separation did worse than predicting no change. They are those of ideal, clean faces, and can be many times the measured ones, above all on diamond, SiC and nitrides. Where our DFT code holds a lanthanide's 4f shell in the core, it uses pslibrary's PAW files with an added f projector. That projector was set by agreement with VASP, so a repeat in VASP isn't wholly independent.", "warnings": ["The 4f electrons of Dy are held in the core, as for a trivalent atom, by pslibrary's PAW files with an added f projector that was set by agreement with VASP.", "Nothing tests how far the two crystals would react in time, or whether this interface could be grown. Other faces, endings or oxygen contents can give very different values."], "substrate": {"formula": "DyNiSb", "space_group": "F-43m", "lattice_lengths_A": [6.294, 6.294, 6.294], "face": "(110)", "cells_in_the_ending": 1, "outer_planes_before_relaxing": "DyNiSb, DyNiSb at 2.2 Å", "on_the_relaxed_bare_face": "each element's outermost atom lies at a depth of 0.0 Å for Sb, 0.1 Å for Dy and 0.3 Å for Ni", "hse06_gap_eV": 0.43, "r2scan_rvv10_gap_without_spin_orbit_coupling_eV": 0.41, "spin_orbit_coupling_included": true, "bare_ionisation_energy_eV": 3.86, "bare_electron_affinity_eV": 3.43}, "film": {"formula": "InTe", "space_group": "Fm-3m", "lattice_lengths_A": [6.197, 6.197, 6.197], "face": "(110)", "cells_in_the_ending": 1, "outer_planes_before_relaxing": "InTe, InTe at 2.2 Å", "on_the_relaxed_bare_face": "each element's outermost atom lies at a depth of 0.0 Å for In and 0.0 Å for Te", "note": "The lattice lengths are the unstrained crystal's, and the bare levels the strained film's.", "bare_work_function_eV": 4.41}, "fit": "1 cell of InTe(110) on 1 of DyNiSb(110), with [1-10] along [1-10], in 28.0 Å² and 42 atoms; the film is strained by +1.6% and +1.6% in the plane and −1.3% along its normal", "values": {"electron_barrier_eV": 0.07, "hole_barrier_eV": 0.36, "work_of_separation_J_per_m2": 1.81, "shortest_distance_across_A": 2.66, "interface_dipole_eV": 0.91}, "standard_errors": {}, "definitions": {"electron_barrier_eV": "The substrate's conduction edge less the Fermi level.", "hole_barrier_eV": "The Fermi level less the substrate's valence edge.", "work_of_separation_J_per_m2": "The energy to part the interface into two relaxed slabs, with the film still strained.", "shortest_distance_across_A": "The shortest distance between an atom of the substrate and one of the film.", "interface_dipole_eV": "How far joining raises the film's levels against the substrate's, from where a common vacuum level puts them."}, "search": ["the learned potential PET-MAD, with D3's dispersion, relaxed 32 placings, and has a work of separation of 1.84 J/m² for this one", "DyNiSb ends, before relaxing and in one cell of its face, in DyNiSb, DyNiSb at 2.2 Å", "InTe ends, before relaxing and in one cell of its face, in InTe, InTe at 2.2 Å", "the potential has no spin, and was given Y in place of Dy"], "other_endings": [], "bonding": "shortest distance across 2.66 Å (Te–Ni, the film's atom first); contacts within 1.17 times their covalent radii and 0.7 Å of both atoms' shortest: Te–Ni 3.6 per nm² at 2.66 Å, In–Ni 3.6 per nm² at 2.68 Å, Te–Dy 7.1 per nm² at 3.06 Å, In–Sb 7.1 per nm² at 3.17 Å", "structure": {"cell_A": [[4.45, 0.0, 0.0], [0.0, 6.294, 0.0], [0.0, 0.0, 48.0]], "symbols": "Dy Ni Sb Dy Ni Sb Dy Ni Sb Dy Ni Sb Dy Ni Sb Dy Ni Sb Dy Ni Sb Dy Ni Sb Dy Ni Sb Dy Ni Sb In Te In Te In Te In Te In Te In Te", "substrate_atoms": 30, "positions_from_the_learned_potential_A": [[2.22, 3.19, 7.43], [4.45, 1.51, 7.63], [2.23, 0.06, 7.37], [0.0, 6.29, 9.69], [2.22, 4.7, 9.68], [4.45, 3.16, 9.66], [2.23, 3.15, 11.92], [4.45, 1.57, 11.92], [2.23, 0.0, 11.92], [0.0, 0.0, 14.14], [2.23, 4.72, 14.14], [0.0, 3.15, 14.14], [2.23, 3.15, 16.37], [0.0, 1.57, 16.37], [2.23, 0.0, 16.37], [0.0, 0.0, 18.59], [2.23, 4.72, 18.59], [0.0, 3.15, 18.59], [2.23, 3.15, 20.82], [0.0, 1.57, 20.82], [2.23, 0.0, 20.82], [0.0, 6.29, 23.05], [2.23, 4.72, 23.04], [0.0, 3.14, 23.04], [2.23, 3.16, 25.26], [0.0, 1.57, 25.27], [2.23, 0.0, 25.29], [0.0, 0.05, 27.55], [2.22, 4.56, 27.65], [4.45, 3.18, 27.46], [0.01, 6.2, 40.44], [0.01, 3.06, 40.63], [2.24, 3.06, 38.63], [2.23, 6.2, 38.32], [0.01, 6.21, 36.21], [0.0, 3.06, 36.29], [2.23, 3.06, 34.14], [2.23, 6.21, 34.12], [4.45, 6.16, 32.0], [4.45, 3.05, 31.88], [2.22, 2.98, 29.76], [2.22, 6.24, 29.67]], "relaxed_positions_A": [[2.22, 3.19, 7.43], [4.45, 1.51, 7.63], [2.23, 0.06, 7.37], [0.0, 6.29, 9.69], [2.22, 4.7, 9.68], [4.45, 3.16, 9.66], [2.23, 3.15, 11.92], [4.45, 1.57, 11.92], [2.23, 0.0, 11.92], [0.0, 0.0, 14.14], [2.23, 4.72, 14.14], [0.0, 3.15, 14.14], [2.23, 3.15, 16.37], [0.0, 1.57, 16.37], [2.23, 0.0, 16.37], [0.0, 0.0, 18.59], [2.23, 4.72, 18.59], [0.0, 3.15, 18.59], [2.23, 3.15, 20.82], [0.0, 1.57, 20.82], [2.23, 0.0, 20.82], [-0.0, 6.28, 23.04], [2.23, 4.72, 23.05], [-0.0, 3.13, 23.03], [2.22, 3.14, 25.25], [-0.0, 1.53, 25.26], [2.23, -0.01, 25.29], [-0.0, 0.07, 27.56], [2.23, 4.62, 27.55], [4.45, 3.18, 27.44], [0.0, 6.22, 40.44], [0.01, 3.07, 40.62], [2.24, 3.08, 38.63], [2.23, 6.22, 38.32], [0.0, 6.22, 36.2], [0.0, 3.08, 36.29], [2.23, 3.07, 34.15], [2.23, 6.22, 34.1], [4.45, 6.18, 31.99], [4.45, 3.07, 31.84], [2.23, 3.01, 29.69], [2.23, 6.26, 29.65]], "largest_force_eV_per_A": 0.013}, "run_times": ["structure search with the learned potential PET-MAD and D3 (42 atoms): 94 s on 16 vCPUs (AMD EPYC).", "r²SCAN+rVV10 potentials and edges of a bulk crystal in our DFT code (3 atoms): 6 s on 16 vCPUs (AMD EPYC).", "HSE06 band edges of a bulk crystal in our DFT code (3 atoms): 20 s on 16 vCPUs (AMD EPYC).", "r²SCAN+rVV10 relaxation of a slab in our DFT code, 3 runs (12 to 42 atoms): 32 to 269 s each on 16 vCPUs (Intel Xeon).", "r²SCAN+rVV10 single point of a slab in our DFT code, 3 runs (12 to 42 atoms): 16 to 124 s each on 16 vCPUs (Intel Xeon)."]}